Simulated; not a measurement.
{"material": "Pa-3 SrN₂O₆(110) on Fm-3m Li₃Sb(110)", "family": "junctions of semiconductors and insulators", "design": {"substrate": "Li3Sb", "film": "SrN2O6", "fit": 1}, "method": "One abrupt interface between two stoichiometric slabs in vacuum, at 0 K, with the film strained to the substrate. Indices are on the axes of each space group's standard setting. Each crystal was relaxed beforehand in r²SCAN+rVV10 in VASP. The learned potential PET-MAD ranked its faces and endings, and with D3 chose the arrangement, and but for magnetic metals and some other magnets set the film's thinning and inner displacements and each slab's far face, which DFT holds as they are. r²SCAN+rVV10 in our DFT code (PAW, 480 eV, dipole correction) relaxed up to 6 Å on each side of the interface, and the same atoms of each slab alone, for up to three pairs of endings. The values are those of the pair with the highest work of separation less the cost of its two cuts, which is the potential's less what the bare slabs gain in DFT. Band edges are those of the unstrained bulk crystals in HSE06, plus any spin–orbit shift from r²SCAN in VASP, lined up by the atoms' potentials in each slab's middle, and followed to the interface along any field there.", "check_against_measurements": {"summary": "The valence offsets were compared with published measurements on 103 pairs, whatever face was measured, and the conduction offsets on 40, many of them derived from measured gaps. They were 0.91 and 0.93 eV off (root mean square). Half of the valence offsets were within 0.38 eV, but 19 missed by over 1 eV, and the worst by 3.9 eV. Sorted afterwards, those with a face that is said to be made neutral by a partly filled plane, or with a warning of a field, did no better than predicting no change, and those with a gap of over 6 eV were about 1.2 eV off. The work and the dipole are unchecked. About a fifth of the library was added after this comparison: most of its magnets, ordered alloys and semimetals, every crystal of over 24 atoms, and those with Pr, Nd or a noble gas.", "properties": {"valence offset": {"bar": "missed, with a mean error in a change of 0.92 eV, against a bar of 0.35 and 1.76 for predicting no change", "least_change_taken_as_resolved": "0.95 eV"}, "conduction offset": {"bar": "missed, with a mean error in a change of 0.70 eV, against a bar of 0.35 and 1.42 for predicting no change", "least_change_taken_as_resolved": "0.95 eV"}}}, "known_limit": "Our DFT code often warns that a k-mesh, which is shifted off Γ, lacks the crystal's symmetry. For 107 bulk crystals with that warning, the HSE06 gaps were within 0.1 eV of VASP's. Its effect on the slabs is untested.", "warnings": ["Only those faces of SrN₂O₆ that have small cells were tried, so it may have one of lower energy.", "Nothing tests how far the two crystals would react in time, or whether this interface could be grown. Other faces, endings or oxygen contents can give very different values."], "caution": "Some of these results are doubtful; see the notes after them.", "substrate": {"formula": "Li3Sb", "space_group": "Fm-3m", "lattice_lengths_A": [6.526, 6.526, 6.526], "face": "(110)", "cells_in_the_ending": 1, "outer_planes_before_relaxing": "Li₃Sb, Li₃Sb at 2.3 Å", "on_the_relaxed_bare_face": "each element's outermost atom lies at a depth of 0.0 Å for Li and 0.1 Å for Sb", "hse06_gap_eV": 1.03, "r2scan_rvv10_gap_without_spin_orbit_coupling_eV": 1.08, "spin_orbit_coupling_included": true, "bare_ionisation_energy_eV": 4.38, "bare_electron_affinity_eV": 3.36}, "film": {"formula": "SrN2O6", "space_group": "Pa-3", "lattice_lengths_A": [7.684, 7.684, 7.684], "face": "(110)", "cells_in_the_ending": 1, "outer_planes_before_relaxing": "O₃, NO at 0.4 Å, Sr₂N₂O₂ at 1.4 Å, O₂ at 1.6 Å", "on_the_relaxed_bare_face": "each element's outermost atom lies at a depth of 0.0 Å for O, 0.5 Å for N and 1.9 Å for Sr", "note": "The lattice lengths are the unstrained crystal's, and the bare levels the strained film's.", "hse06_gap_eV": 5.78, "r2scan_rvv10_gap_without_spin_orbit_coupling_eV": 4.31, "spin_orbit_coupling_included": true, "bare_ionisation_energy_eV": 9.11, "bare_electron_affinity_eV": 3.33}, "fit": "1 cell of SrN₂O₆(110) on 3 of Li₃Sb(110), with [001] along [1-1-2], in 90.3 Å² and 246 atoms; the film is strained by +4.0% and +4.0% in the plane and −2.8% along its normal", "values": {"valence_offset_eV": -5.17, "conduction_offset_eV": -0.42, "work_of_separation_J_per_m2": 0.58, "shortest_distance_across_A": 2.0, "interface_dipole_eV": -0.44, "alignment": "staggered (type II), with the lower conduction edge in SrN₂O₆ and the higher valence edge in Li₃Sb"}, "standard_errors": {}, "definitions": {"valence_offset_eV": "The film's valence edge less the substrate's.", "conduction_offset_eV": "The film's conduction edge less the substrate's.", "work_of_separation_J_per_m2": "The energy to part the interface into two relaxed slabs, with the film still strained.", "shortest_distance_across_A": "The shortest distance between an atom of the substrate and one of the film.", "interface_dipole_eV": "How far joining raises the film's levels against the substrate's, from where a common vacuum level puts them."}, "search": ["the learned potential PET-MAD, with D3's dispersion, relaxed 32 placings, and has a work of separation of 0.92 J/m² for this one", "Li₃Sb ends, before relaxing and in one cell of its face, in Li₃Sb, Li₃Sb at 2.3 Å", "SrN₂O₆ ends, before relaxing and in one cell of its face, in O₃, NO at 0.4 Å, Sr₂N₂O₂ at 1.4 Å, O₂ at 1.6 Å"], "other_endings": [], "bonding": "shortest distance across 2.00 Å (O–Li, the film's atom first); contacts within 1.17 times their covalent radii and 0.7 Å of both atoms' shortest: O–Li 11.1 per nm² at 2.00–2.19 Å, Sr–Sb 2.2 per nm² at 3.46–3.56 Å", "structure": {"cell_A": [[4.614, 6.526, 0.0], [-9.229, 6.526, 0.0], [0.0, 0.0, 56.0]], "symbols": "Li Li Li Sb Li Li Li Sb Li Li Li Sb Li Li Li Sb Li Li Li Sb Li Li Li Sb Li Li Li Sb Li Li Li Sb Li Li Li Sb Li Li Li Sb Li Li Li Sb Li Li Li Sb Li Li Li Sb Li Li Li Sb Li Li Li Sb Li Li Li Sb Li Li Li Sb Li Li Li Sb Li Li Li Sb Li Li Li Sb Li Li Li Sb Li Li Li Sb Li Li Li Sb Li Li Li Sb Li Li Li Sb Li Li Li Sb Li Li Li Sb Li Li Li Sb Li Li Li Sb Li Li Li Sb O O O O N O O Sr Sr N N O O N O O O O O O O O N O O Sr Sr N N O O N O O O O O O O O N O O Sr Sr N N O O N O O O O O O O O N O O Sr Sr N N O O N O O O O O O O O N O O Sr Sr N N O O N O O O O O O O O N O O Sr Sr N N O O N O O O O O O O O N O O Sr Sr N N O O N O O O O", "substrate_atoms": 120, "positions_from_the_learned_potential_A": [[-2.3, 9.79, 7.56], [-4.61, 11.65, 7.23], [-4.61, 7.93, 7.23], [-2.3, 6.53, 7.29], [-4.62, 6.53, 9.57], [-2.31, 8.1, 9.59], [-6.92, 4.96, 9.59], [-4.61, 9.79, 9.46], [-2.31, 9.79, 11.85], [-4.61, 11.42, 11.85], [-4.61, 8.16, 11.85], [-2.31, 6.53, 11.85], [-4.61, 6.53, 14.16], [-2.31, 8.16, 14.16], [-6.92, 4.89, 14.16], [-4.61, 9.79, 14.16], [-2.31, 9.79, 16.47], [-4.61, 11.42, 16.47], [-4.61, 8.16, 16.47], [-2.31, 6.53, 16.47], [-4.61, 6.53, 18.77], [-2.31, 8.16, 18.77], [-6.92, 4.89, 18.77], [-4.61, 9.79, 18.77], [-2.31, 9.79, 21.08], [-4.61, 11.42, 21.08], [-4.61, 8.16, 21.08], [-2.31, 6.53, 21.08], [-4.61, 6.53, 23.39], [-2.31, 8.16, 23.39], [-6.92, 4.89, 23.39], [-4.61, 9.79, 23.39], [-2.29, 10.26, 26.43], [-4.7, 11.44, 25.62], [-4.54, 8.2, 25.59], [-2.28, 6.45, 25.61], [-3.9, 7.06, 27.83], [-2.36, 9.07, 28.89], [-5.77, 4.95, 29.66], [-4.73, 9.82, 27.81], [-6.91, 9.79, 7.56], [0.01, 5.12, 7.23], [0.01, 1.41, 7.23], [-6.92, 6.53, 7.29], [4.61, 6.53, 9.57], [-6.92, 8.1, 9.59], [2.31, 4.96, 9.59], [0.0, 3.26, 9.46], [2.31, 3.26, 11.85], [0.0, 4.89, 11.85], [-0.0, 1.63, 11.85], [-6.92, 6.53, 11.85], [0.0, 0.0, 14.16], [-6.92, 8.16, 14.16], [2.31, 4.89, 14.16], [-0.0, 3.26, 14.16], [2.31, 3.26, 16.47], [0.0, 4.89, 16.47], [-0.0, 1.63, 16.47], [-6.92, 6.53, 16.47], [0.0, 0.0, 18.77], [-6.92, 8.16, 18.77], [2.31, 4.89, 18.77], [-0.0, 3.26, 18.77], [2.31, 3.26, 21.08], [0.0, 4.89, 21.08], [0.0, 1.63, 21.08], [-6.92, 6.53, 21.08], [0.0, 0.0, 23.39], [-6.92, 8.16, 23.39], [2.31, 4.89, 23.39], [-0.0, 3.26, 23.39], [-6.93, 9.56, 25.8], [0.04, 4.85, 25.74], [-0.01, 1.56, 25.79], [-6.92, 6.54, 25.65], [-4.03, 12.49, 28.14], [-6.78, 8.09, 28.13], [2.27, 4.79, 27.81], [0.15, 3.17, 28.01], [-2.3, 3.26, 7.56], [-4.61, 5.12, 7.23], [0.01, 7.93, 7.23], [2.31, 6.53, 7.29], [-0.0, 6.53, 9.57], [2.31, 8.1, 9.59], [-2.31, 4.96, 9.59], [-4.61, 3.26, 9.46], [-2.31, 3.26, 11.85], [-4.61, 4.89, 11.85], [-0.0, 8.16, 11.85], [2.31, 6.53, 11.85], [-0.0, 6.53, 14.16], [-2.31, 1.63, 14.16], [-2.31, 4.89, 14.16], [0.0, 9.79, 14.16], [-2.31, 3.26, 16.47], [-4.61, 4.89, 16.47], [-0.0, 8.16, 16.47], [2.31, 6.53, 16.47], [-0.0, 6.53, 18.77], [-2.31, 1.63, 18.77], [-2.31, 4.89, 18.77], [0.0, 9.79, 18.77], [-2.31, 3.26, 21.08], [-4.61, 4.89, 21.08], [0.0, 8.16, 21.08], [2.31, 6.53, 21.08], [-0.0, 6.53, 23.39], [-2.31, 1.63, 23.39], [-2.31, 4.89, 23.39], [0.0, 9.79, 23.39], [-2.33, 3.27, 25.71], [-4.59, 4.93, 25.72], [-0.1, 8.26, 25.62], [2.24, 6.59, 25.67], [-0.42, 6.91, 27.84], [-2.17, 1.74, 27.99], [-2.1, 4.68, 28.05], [-4.47, 3.26, 27.93], [-2.92, 8.28, 48.77], [-1.05, 7.17, 48.77], [-2.06, 4.09, 47.93], [2.09, 6.46, 47.96], [-2.1, 7.51, 48.23], [-2.39, 7.04, 47.07], [-0.69, 0.53, 46.96], [-0.11, 5.49, 46.9], [-4.48, 8.54, 46.76], [2.8, 6.53, 46.95], [-2.74, 3.94, 46.9], [-3.86, 3.41, 46.92], [-6.8, 9.7, 47.22], [1.7, 2.59, 46.38], [-2.29, 4.37, 45.79], [2.38, 6.04, 45.85], [-4.13, 10.94, 45.81], [-2.29, 9.8, 45.69], [0.59, 3.05, 46.06], [-7.12, 8.04, 45.86], [-4.66, 6.19, 45.52], [-0.1, 7.6, 45.28], [-2.96, 10.81, 45.36], [-7.1, 5.13, 44.6], [-0.18, 5.69, 44.27], [-4.43, 3.53, 44.36], [-0.0, 0.3, 44.44], [-4.52, 6.72, 44.4], [-0.05, 6.94, 44.22], [-4.41, 7.98, 44.27], [-1.98, 2.06, 44.1], [-1.42, 2.91, 43.38], [-4.48, 6.01, 43.37], [0.11, 7.51, 43.13], [2.59, 5.55, 43.1], [-4.96, 10.73, 43.0], [-2.09, 3.85, 42.89], [-0.19, 2.82, 43.14], [-6.97, 7.52, 42.77], [-2.1, 9.35, 42.78], [3.1, 4.52, 42.64], [2.47, 3.78, 41.83], [-4.95, 3.58, 41.72], [-4.52, 8.44, 41.69], [0.09, 5.18, 41.68], [-1.51, 9.6, 41.7], [-7.53, 7.29, 41.68], [-8.7, 6.8, 41.65], [-2.29, 6.59, 41.55], [-2.9, 5.86, 40.73], [-6.95, 7.55, 40.59], [-2.06, 9.37, 40.6], [0.42, 7.47, 40.3], [2.39, 6.66, 40.62], [-4.14, 5.97, 40.53], [-2.28, 4.98, 40.09], [0.01, 2.95, 40.2], [-4.44, 10.77, 40.07], [1.65, 7.48, 40.05], [-2.45, 1.76, 39.23], [-5.07, 8.97, 39.05], [0.1, 0.29, 39.04], [-4.52, 3.56, 39.04], [0.22, 3.47, 39.08], [-4.65, 10.15, 39.0], [0.65, 4.65, 39.03], [-6.59, 5.34, 38.85], [-6.08, 6.15, 38.03], [0.02, 2.86, 38.01], [-4.44, 10.68, 37.88], [-2.12, 8.66, 37.99], [-0.28, 7.65, 37.54], [-6.82, 6.97, 37.46], [-4.85, 6.16, 37.78], [-2.36, 4.26, 37.49], [2.52, 6.08, 37.49], [-1.51, 7.78, 37.35], [-2.15, 7.05, 36.55], [-0.34, 0.32, 36.44], [0.1, 5.18, 36.4], [-4.52, 8.45, 36.4], [3.11, 6.34, 36.41], [-2.92, 4.03, 36.39], [-4.09, 3.53, 36.37], [2.33, 3.33, 36.27], [1.71, 2.59, 35.45], [-2.33, 4.28, 35.31], [2.56, 6.11, 35.31], [-4.16, 10.85, 34.97], [-2.28, 9.78, 35.16], [0.54, 2.87, 35.1], [-6.96, 8.11, 34.94], [-4.47, 6.21, 34.81], [-0.05, 7.58, 34.43], [-2.95, 10.73, 34.69], [-7.02, 5.04, 33.93], [0.02, 5.57, 33.67], [-4.5, 3.62, 33.89], [0.17, 0.31, 33.9], [-4.5, 6.85, 33.75], [0.06, 6.82, 33.47], [-4.41, 8.11, 33.77], [-2.05, 1.92, 33.59], [-1.56, 2.65, 32.73], [-4.61, 6.26, 32.64], [0.2, 7.25, 32.3], [2.64, 5.82, 31.97], [-4.85, 11.07, 32.22], [-2.18, 3.65, 32.29], [-0.4, 2.41, 32.28], [-7.33, 7.22, 31.73], [-2.16, 9.14, 32.3], [3.18, 4.71, 31.92], [2.49, 3.69, 31.56], [-5.38, 4.06, 31.46], [-4.72, 8.57, 31.28], [0.08, 4.72, 31.25], [-1.85, 9.96, 31.44], [-7.44, 6.85, 30.56], [-8.5, 6.47, 30.06], [-2.19, 6.31, 31.33], [-2.21, 6.54, 30.13], [-6.37, 6.88, 29.8], [-2.65, 10.2, 30.46], [-3.1, 7.31, 29.61], [-1.33, 6.01, 29.35]], "relaxed_positions_A": [[-2.3, 9.79, 7.56], [-4.61, 11.65, 7.23], [-4.61, 7.93, 7.23], [-2.3, 6.53, 7.29], [-4.62, 6.53, 9.57], [-2.31, 8.1, 9.59], [-6.92, 4.96, 9.59], [-4.61, 9.79, 9.46], [-2.31, 9.79, 11.85], [-4.61, 11.42, 11.85], [-4.61, 8.16, 11.85], [-2.31, 6.53, 11.85], [-4.61, 6.53, 14.16], [-2.31, 8.16, 14.16], [-6.92, 4.89, 14.16], [-4.61, 9.79, 14.16], [-2.31, 9.79, 16.47], [-4.61, 11.42, 16.47], [-4.61, 8.16, 16.47], [-2.31, 6.53, 16.47], [-4.61, 6.53, 18.77], [-2.31, 8.16, 18.77], [-6.92, 4.89, 18.77], [-4.61, 9.79, 18.77], [-2.31, 9.79, 21.08], [-4.61, 11.42, 21.08], [-4.61, 8.16, 21.08], [-2.31, 6.53, 21.08], [-4.61, 6.53, 23.39], [-2.31, 8.16, 23.39], [-6.92, 4.89, 23.39], [-4.61, 9.79, 23.39], [-2.31, 10.24, 26.37], [-4.7, 11.45, 25.64], [-4.52, 8.21, 25.6], [-2.27, 6.46, 25.68], [-4.02, 6.95, 27.83], [-2.34, 8.97, 28.79], [-5.78, 4.91, 29.64], [-4.72, 9.82, 27.88], [-6.91, 9.79, 7.56], [0.01, 5.12, 7.23], [0.01, 1.41, 7.23], [-6.92, 6.53, 7.29], [4.61, 6.53, 9.57], [-6.92, 8.1, 9.59], [2.31, 4.96, 9.59], [0.0, 3.26, 9.46], [2.31, 3.26, 11.85], [0.0, 4.89, 11.85], [0.0, 1.63, 11.85], [-6.92, 6.53, 11.85], [0.0, 0.0, 14.16], [-6.92, 8.16, 14.16], [2.31, 4.89, 14.16], [0.0, 3.26, 14.16], [2.31, 3.26, 16.47], [0.0, 4.89, 16.47], [0.0, 1.63, 16.47], [-6.92, 6.53, 16.47], [0.0, 0.0, 18.77], [-6.92, 8.16, 18.77], [2.31, 4.89, 18.77], [0.0, 3.26, 18.77], [2.31, 3.26, 21.08], [0.0, 4.89, 21.08], [0.0, 1.63, 21.08], [-6.92, 6.53, 21.08], [0.0, 0.0, 23.39], [-6.92, 8.16, 23.39], [2.31, 4.89, 23.39], [0.0, 3.26, 23.39], [-6.89, 9.59, 25.72], [0.03, 4.82, 25.74], [-0.01, 1.58, 25.8], [-6.91, 6.54, 25.71], [-4.11, 12.58, 28.19], [-6.8, 8.11, 28.08], [2.28, 4.77, 27.86], [0.14, 3.15, 28.12], [-2.3, 3.26, 7.56], [-4.61, 5.12, 7.23], [0.01, 7.93, 7.23], [2.31, 6.53, 7.29], [-0.0, 6.53, 9.57], [2.31, 8.1, 9.59], [-2.31, 4.96, 9.59], [-4.61, 3.26, 9.46], [-2.31, 3.26, 11.85], [-4.61, 4.89, 11.85], [0.0, 8.16, 11.85], [2.31, 6.53, 11.85], [0.0, 6.53, 14.16], [-2.31, 1.63, 14.16], [-2.31, 4.89, 14.16], [0.0, 9.79, 14.16], [-2.31, 3.26, 16.47], [-4.61, 4.89, 16.47], [0.0, 8.16, 16.47], [2.31, 6.53, 16.47], [0.0, 6.53, 18.77], [-2.31, 1.63, 18.77], [-2.31, 4.89, 18.77], [0.0, 9.79, 18.77], [-2.31, 3.26, 21.08], [-4.61, 4.89, 21.08], [0.0, 8.16, 21.08], [2.31, 6.53, 21.08], [0.0, 6.53, 23.39], [-2.31, 1.63, 23.39], [-2.31, 4.89, 23.39], [0.0, 9.79, 23.39], [-2.39, 3.25, 25.64], [-4.59, 4.94, 25.72], [-0.12, 8.26, 25.62], [2.24, 6.58, 25.75], [-0.32, 6.87, 27.8], [-2.18, 1.74, 28.03], [-2.12, 4.71, 28.01], [-4.47, 3.24, 27.97], [-2.92, 8.27, 48.72], [-1.06, 7.16, 48.71], [-2.06, 4.08, 47.87], [2.09, 6.45, 47.9], [-2.11, 7.5, 48.17], [-2.4, 7.03, 47.02], [-0.69, 0.52, 46.9], [-0.11, 5.48, 46.85], [-4.48, 8.53, 46.7], [2.8, 6.52, 46.89], [-2.75, 3.93, 46.84], [-3.86, 3.4, 46.86], [-6.8, 9.69, 47.16], [1.7, 2.58, 46.33], [-2.29, 4.36, 45.73], [2.38, 6.03, 45.79], [-4.13, 10.93, 45.75], [-2.3, 9.79, 45.64], [0.59, 3.04, 46.0], [-7.12, 8.03, 45.8], [-4.66, 6.18, 45.46], [-0.1, 7.59, 45.22], [-2.96, 10.8, 45.31], [-7.11, 5.12, 44.54], [-0.18, 5.68, 44.21], [-4.43, 3.52, 44.31], [-0.01, 0.29, 44.38], [-4.52, 6.7, 44.34], [-0.05, 6.93, 44.17], [-4.41, 7.97, 44.21], [-1.99, 2.05, 44.04], [-1.42, 2.9, 43.32], [-4.48, 6.0, 43.31], [0.11, 7.5, 43.07], [2.59, 5.54, 43.04], [-4.96, 10.72, 42.94], [-2.09, 3.84, 42.84], [-0.2, 2.81, 43.08], [-6.97, 7.51, 42.72], [-2.1, 9.34, 42.72], [3.1, 4.51, 42.58], [2.47, 3.77, 41.78], [-4.95, 3.57, 41.66], [-4.52, 8.43, 41.63], [0.09, 5.17, 41.63], [-1.51, 9.59, 41.64], [-7.53, 7.28, 41.62], [-8.7, 6.79, 41.6], [-2.29, 6.58, 41.49], [-2.9, 5.85, 40.67], [-6.95, 7.54, 40.54], [-2.06, 9.36, 40.54], [0.42, 7.46, 40.24], [2.39, 6.65, 40.57], [-4.14, 5.96, 40.48], [-2.28, 4.97, 40.04], [0.01, 2.94, 40.14], [-4.44, 10.76, 40.01], [1.65, 7.47, 39.99], [-2.45, 1.75, 39.18], [-5.07, 8.96, 39.0], [0.09, 0.28, 38.99], [-4.52, 3.55, 38.99], [0.22, 3.46, 39.02], [-4.65, 10.14, 38.95], [0.65, 4.64, 38.98], [-6.59, 5.33, 38.8], [-6.08, 6.14, 37.98], [0.01, 2.85, 37.96], [-4.44, 10.67, 37.83], [-2.12, 8.65, 37.93], [-0.28, 7.64, 37.49], [-6.82, 6.96, 37.41], [-4.85, 6.15, 37.73], [-2.36, 4.25, 37.43], [2.51, 6.07, 37.44], [-1.51, 7.77, 37.3], [-2.15, 7.04, 36.49], [-0.34, 0.31, 36.38], [0.1, 5.17, 36.35], [-4.52, 8.44, 36.34], [3.1, 6.33, 36.36], [-2.92, 4.02, 36.34], [-4.09, 3.52, 36.31], [2.33, 3.32, 36.21], [1.71, 2.58, 35.39], [-2.33, 4.27, 35.25], [2.56, 6.08, 35.26], [-4.16, 10.84, 35.01], [-2.3, 9.73, 35.19], [0.54, 2.87, 35.05], [-6.96, 8.1, 34.9], [-4.44, 6.2, 34.86], [-0.0, 7.5, 34.61], [-2.94, 10.7, 34.74], [-6.99, 5.03, 34.01], [0.05, 5.54, 33.69], [-4.51, 3.52, 33.76], [0.17, 0.26, 33.71], [-4.47, 6.8, 33.76], [0.1, 6.8, 33.57], [-4.44, 8.07, 33.75], [-2.03, 1.93, 33.62], [-1.53, 2.68, 32.77], [-4.54, 6.17, 32.69], [0.23, 7.32, 32.45], [2.67, 5.79, 32.12], [-4.84, 11.01, 32.28], [-2.18, 3.67, 32.34], [-0.37, 2.46, 32.32], [-7.26, 7.21, 31.81], [-2.14, 9.14, 32.36], [3.18, 4.66, 31.99], [2.49, 3.7, 31.53], [-5.39, 4.06, 31.42], [-4.71, 8.52, 31.19], [0.07, 4.77, 31.19], [-1.86, 9.94, 31.45], [-7.43, 6.83, 30.62], [-8.53, 6.52, 30.16], [-2.13, 6.36, 31.36], [-2.16, 6.56, 30.14], [-6.39, 6.87, 29.83], [-2.66, 10.09, 30.46], [-3.12, 7.24, 29.58], [-1.24, 6.05, 29.38]], "largest_force_eV_per_A": 0.182}, "notes_on_the_results": {"warnings": ["The slab of Li₃Sb carries a field, by which its levels are put 0.17 eV higher at the interface than in its middle. The values are less sure for that.", "In the slab of SrN₂O₆, the elements' potentials have shifted from the bulk's by amounts that differ by 0.41 eV, and their mean places its edges.", "The joined cell has rearranged, moving an atom of Li in Li₃Sb by 2.0 Å and an atom of O in SrN₂O₆ by 1.7 Å, and another search could end elsewhere.", "In the joined cell, through much of the slab of SrN₂O₆, some distances between neighbours have changed by about 0.3 Å beyond any strain, so it may no longer have the structure that is named."]}, "run_times": ["structure search with the learned potential PET-MAD and D3 (246 atoms): 1,534 s on 16 vCPUs (AMD EPYC).", "r²SCAN+rVV10 potentials and edges of a bulk crystal in our DFT code, 2 runs (4 to 36 atoms): 6 s each on 16 vCPUs (AMD EPYC).", "HSE06 band edges of a bulk crystal in our DFT code (4 atoms): 6 s on 16 vCPUs (AMD EPYC).", "HSE06 band edges of a bulk crystal in our DFT code (36 atoms): 16 s on 60 vCPUs (AMD EPYC).", "r²SCAN+rVV10 relaxation of a slab in our DFT code, 3 runs (120 to 246 atoms): 43 to 2,045 s each on 16 vCPUs (Intel Xeon).", "r²SCAN+rVV10 single point of a slab in our DFT code, 3 runs (120 to 246 atoms): 140 to 417 s each on 16 vCPUs (Intel Xeon)."]}